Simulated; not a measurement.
{"material": "P4/nmm WO₃(001) on P4/nmm SnO(001)", "family": "junctions of semiconductors and insulators", "design": {"substrate": "SnO", "film": "WO3", "fit": 1}, "method": "One abrupt interface between two stoichiometric slabs in vacuum, at 0 K, with the film strained to the substrate. Indices are on the axes of each space group's standard setting. Each crystal was relaxed beforehand in r²SCAN+rVV10 in VASP. The learned potential PET-MAD ranked its faces and endings, and with D3 chose the arrangement, and but for magnetic metals and some other magnets set the film's thinning and inner displacements and each slab's far face, which DFT holds as they are. r²SCAN+rVV10 in our DFT code (PAW, 480 eV, dipole correction) relaxed up to 6 Å on each side of the interface, and the same atoms of each slab alone, for up to three pairs of endings. The values are those of the pair with the highest work of separation less the cost of its two cuts, which is the potential's less what the bare slabs gain in DFT. Band edges are those of the unstrained bulk crystals in HSE06, plus any spin–orbit shift from r²SCAN in VASP, lined up by the atoms' potentials in each slab's middle, and followed to the interface along any field there.", "check_against_measurements": {"summary": "The valence offsets were compared with published measurements on 103 pairs, whatever face was measured, and the conduction offsets on 40, many of them derived from measured gaps. They were 0.91 and 0.93 eV off (root mean square). Half of the valence offsets were within 0.38 eV, but 19 missed by over 1 eV, and the worst by 3.9 eV. Sorted afterwards, those with a face that is said to be made neutral by a partly filled plane, or with a warning of a field, did no better than predicting no change, and those with a gap of over 6 eV were about 1.2 eV off. The work and the dipole are unchecked. About a fifth of the library was added after this comparison: most of its magnets, ordered alloys and semimetals, every crystal of over 24 atoms, and those with Pr, Nd or a noble gas.", "properties": {"valence offset": {"bar": "missed, with a mean error in a change of 0.92 eV, against a bar of 0.35 and 1.76 for predicting no change", "least_change_taken_as_resolved": "0.95 eV"}, "conduction offset": {"bar": "missed, with a mean error in a change of 0.70 eV, against a bar of 0.35 and 1.42 for predicting no change", "least_change_taken_as_resolved": "0.95 eV"}}}, "warnings": ["Nothing tests how far the two crystals would react in time, or whether this interface could be grown. Other faces, endings or oxygen contents can give very different values."], "caution": "Some of these results are doubtful; see the notes after them.", "substrate": {"formula": "SnO", "space_group": "P4/nmm", "lattice_lengths_A": [3.797, 3.797, 4.771], "face": "(001)", "cells_in_the_ending": 1, "outer_planes_before_relaxing": "Sn, O₂ at 1.2 Å, Sn at 2.3 Å", "on_the_relaxed_bare_face": "each element's outermost atom lies at a depth of 0.0 Å for Sn and 1.2 Å for O", "hse06_gap_eV": 0.24, "r2scan_rvv10_gap_without_spin_orbit_coupling_eV": -0.01, "spin_orbit_coupling_included": true, "bare_ionisation_energy_eV": 4.37, "bare_electron_affinity_eV": 4.13}, "film": {"formula": "WO3", "space_group": "P4/nmm", "lattice_lengths_A": [5.302, 5.302, 3.92], "face": "(001)", "cells_in_the_ending": 1, "outer_planes_before_relaxing": "O, WO₄ at 2.0 Å, W at 2.3 Å (the cut goes through a plane of O₂, and leaves it partly filled, with O)", "on_the_relaxed_bare_face": "each element's outermost atom lies at a depth of 0.0 Å for O and 1.7 Å for W", "note": "The lattice lengths are the unstrained crystal's, and the bare levels the strained film's.", "hse06_gap_eV": 1.66, "r2scan_rvv10_gap_without_spin_orbit_coupling_eV": 0.94, "spin_orbit_coupling_included": true, "bare_ionisation_energy_eV": 8.61, "bare_electron_affinity_eV": 6.95}, "fit": "1 cell of WO₃(001) on 2 of SnO(001), with [010] along [110], in 28.8 Å² and 88 atoms; the film is strained by +1.3% and +1.3% in the plane and −0.2% along its normal", "values": {"valence_offset_eV": -2.0, "conduction_offset_eV": -0.58, "work_of_separation_J_per_m2": 0.55, "shortest_distance_across_A": 2.98, "interface_dipole_eV": 2.24, "alignment": "a broken gap (type III), with the lower conduction edge in WO₃ and the higher valence edge in SnO"}, "standard_errors": {"valence_offset_eV": 0.2, "conduction_offset_eV": 0.2, "interface_dipole_eV": 0.2}, "definitions": {"valence_offset_eV": "The film's valence edge less the substrate's.", "conduction_offset_eV": "The film's conduction edge less the substrate's.", "work_of_separation_J_per_m2": "The energy to part the interface into two relaxed slabs, with the film still strained.", "shortest_distance_across_A": "The shortest distance between an atom of the substrate and one of the film.", "interface_dipole_eV": "How far joining raises the film's levels against the substrate's, from where a common vacuum level puts them.", "standard_errors": "Rough allowances for tied endings, a field in a slab, charge in r²SCAN's bands or a semimetal's gap on the k-mesh. They aren't statistical, and leave out the method's own error."}, "search": ["the learned potential PET-MAD, with D3's dispersion, relaxed 32 placings, and has a work of separation of 0.56 J/m² for this one", "SnO ends, before relaxing and in one cell of its face, in Sn, O₂ at 1.2 Å, Sn at 2.3 Å", "WO₃ ends, before relaxing and in one cell of its face, in O, WO₄ at 2.0 Å, W at 2.3 Å (the cut goes through a plane of O₂, and leaves it partly filled, with O)"], "other_endings": [], "bonding": "shortest distance across 2.98 Å (O–Sn, the film's atom first); contacts within 1.17 times their covalent radii and 0.7 Å of both atoms' shortest: none", "structure": {"cell_A": [[3.797, 3.797, 0.0], [-3.797, 3.797, 0.0], [0.0, 0.0, 60.48]], "symbols": "Sn O O Sn Sn O O Sn Sn O O Sn Sn O O Sn Sn O O Sn Sn O O Sn Sn O O Sn Sn O O Sn Sn O O Sn Sn O O Sn O W O O O O W O O W O O O O W O O W O O O O W O O W O O O O W O O W O O O O W O O W O O O O W O", "substrate_atoms": 40, "positions_from_the_learned_potential_A": [[-0.0, 1.9, 6.85], [3.79, 3.8, 8.01], [1.89, 1.9, 8.01], [-1.9, 3.8, 9.16], [0.0, 1.9, 11.75], [0.0, 0.0, 12.9], [1.9, 1.9, 12.9], [-1.9, 3.8, 14.06], [0.0, 1.9, 16.52], [0.0, 0.0, 17.68], [1.9, 1.9, 17.68], [-1.9, 3.8, 18.83], [0.0, 1.9, 21.29], [0.0, 0.0, 22.45], [1.9, 1.9, 22.45], [-1.9, 3.8, 23.6], [0.0, 1.9, 26.18], [-3.79, 3.8, 27.27], [-1.89, 5.7, 27.27], [-1.89, 3.8, 28.48], [-0.0, 5.7, 6.85], [-0.01, 3.8, 8.01], [1.89, 5.7, 8.01], [1.89, 3.8, 9.16], [-0.0, 5.7, 11.75], [0.0, 3.8, 12.9], [-1.9, 1.9, 12.9], [1.9, 3.8, 14.06], [-0.0, 5.7, 16.52], [0.0, 3.8, 17.68], [-1.9, 1.9, 17.68], [1.9, 3.8, 18.83], [-0.0, 5.7, 21.29], [0.0, 3.8, 22.45], [-1.9, 1.9, 22.45], [1.9, 3.8, 23.6], [0.01, 5.7, 26.17], [0.0, 3.81, 27.27], [-1.9, 1.9, 27.28], [1.9, 3.8, 28.48], [-0.02, 5.68, 53.63], [0.05, 5.74, 51.95], [1.84, 1.88, 51.68], [-0.04, 3.74, 51.68], [1.91, 5.66, 51.72], [3.77, 3.82, 51.72], [0.04, 1.94, 51.31], [-0.01, 5.7, 49.62], [-0.0, 1.89, 49.59], [-0.01, 5.69, 47.86], [1.89, 1.9, 47.62], [-0.01, 3.79, 47.62], [1.89, 5.69, 47.62], [3.79, 3.79, 47.62], [-0.01, 1.9, 47.37], [-0.01, 5.69, 45.7], [-0.01, 1.9, 45.63], [-0.01, 5.69, 43.95], [1.89, 1.9, 43.71], [-0.01, 3.79, 43.71], [1.89, 5.69, 43.71], [3.79, 3.79, 43.71], [-0.01, 1.9, 43.46], [-0.01, 5.69, 41.79], [-0.01, 1.9, 41.72], [-0.01, 5.69, 40.04], [1.89, 1.9, 39.8], [-0.01, 3.79, 39.8], [1.89, 5.69, 39.8], [3.79, 3.79, 39.8], [-0.01, 1.9, 39.55], [-0.01, 5.69, 37.88], [-0.01, 1.9, 37.81], [-0.01, 5.69, 36.13], [1.89, 1.9, 35.89], [-0.01, 3.79, 35.89], [1.89, 5.69, 35.89], [3.79, 3.79, 35.89], [-0.01, 1.89, 35.62], [-0.01, 5.69, 33.91], [-0.01, 1.9, 33.85], [-0.0, 5.68, 32.19], [-1.87, 5.69, 31.8], [-0.0, 3.83, 31.8], [1.86, 5.7, 31.79], [-0.01, 7.56, 31.79], [-0.0, 1.89, 31.59], [-0.0, 1.9, 29.87]], "relaxed_positions_A": [[-0.0, 1.9, 6.85], [3.79, 3.8, 8.01], [1.89, 1.9, 8.01], [-1.9, 3.8, 9.16], [0.0, 1.9, 11.75], [0.0, 0.0, 12.9], [1.9, 1.9, 12.9], [-1.9, 3.8, 14.06], [0.0, 1.9, 16.52], [0.0, 0.0, 17.68], [1.9, 1.9, 17.68], [-1.9, 3.8, 18.83], [0.0, 1.9, 21.29], [0.0, 0.0, 22.45], [1.9, 1.9, 22.45], [-1.9, 3.8, 23.6], [0.0, 1.9, 26.04], [-3.8, 3.79, 27.12], [-1.89, 5.7, 27.11], [-1.9, 3.8, 28.32], [-0.0, 5.7, 6.85], [-0.01, 3.8, 8.01], [1.89, 5.7, 8.01], [1.89, 3.8, 9.16], [0.0, 5.7, 11.75], [0.0, 3.8, 12.9], [-1.9, 1.9, 12.9], [1.9, 3.8, 14.06], [0.0, 5.7, 16.52], [0.0, 3.8, 17.68], [-1.9, 1.9, 17.68], [1.9, 3.8, 18.83], [0.0, 5.7, 21.29], [0.0, 3.8, 22.45], [-1.9, 1.9, 22.45], [1.9, 3.8, 23.6], [0.0, 5.69, 26.01], [-0.01, 3.8, 27.11], [-1.9, 1.9, 27.12], [1.89, 3.8, 28.32], [-0.01, 5.68, 53.35], [0.06, 5.74, 51.66], [1.85, 1.87, 51.39], [-0.03, 3.74, 51.39], [1.92, 5.66, 51.43], [3.78, 3.82, 51.43], [0.05, 1.94, 51.02], [-0.0, 5.7, 49.33], [0.0, 1.89, 49.31], [0.0, 5.69, 47.58], [1.9, 1.9, 47.33], [-0.0, 3.79, 47.33], [1.9, 5.69, 47.33], [3.8, 3.79, 47.33], [0.0, 1.89, 47.09], [-0.0, 5.69, 45.41], [-0.0, 1.9, 45.34], [0.0, 5.69, 43.67], [1.9, 1.9, 43.42], [-0.0, 3.79, 43.42], [1.9, 5.69, 43.42], [3.8, 3.79, 43.42], [0.0, 1.89, 43.18], [-0.0, 5.69, 41.5], [-0.0, 1.9, 41.43], [0.0, 5.69, 39.76], [1.9, 1.9, 39.51], [-0.0, 3.79, 39.51], [1.9, 5.69, 39.51], [3.8, 3.79, 39.51], [0.0, 1.89, 39.26], [-0.0, 5.69, 37.59], [-0.0, 1.9, 37.52], [0.0, 5.69, 35.84], [1.9, 1.9, 35.6], [-0.0, 3.79, 35.6], [1.9, 5.69, 35.6], [3.8, 3.79, 35.6], [-0.0, 1.89, 35.35], [0.0, 5.69, 33.68], [0.0, 1.89, 33.59], [-0.0, 5.7, 31.96], [-1.86, 5.69, 31.56], [-0.0, 3.82, 31.55], [1.87, 5.69, 31.56], [0.0, 7.55, 31.57], [-0.0, 1.9, 31.38], [0.0, 1.89, 29.64]], "largest_force_eV_per_A": 0.116}, "notes_on_the_results": {"warnings": ["r²SCAN all but closes SnO's gap, so its edges are less sure.", "WO₃'s bare levels, and so the dipole, are those of its partly filled plane, and may be far from a real surface's. So may the line-up, where the crystals hardly bond.", "In r²SCAN's narrower gaps the two crystals' bands overlap, so charge that passes between them may make the offsets too small."]}, "run_times": ["structure search with the learned potential PET-MAD and D3 (88 atoms): 236 s on 16 vCPUs (AMD EPYC).", "r²SCAN+rVV10 potentials and edges of a bulk crystal in our DFT code, 2 runs (4 to 8 atoms): 7 to 8 s each on 16 vCPUs (Intel Xeon).", "HSE06 band edges of a bulk crystal in our DFT code, 2 runs (4 to 8 atoms): 5 to 8 s each on 16 vCPUs (AMD EPYC).", "r²SCAN+rVV10 relaxation of a slab in our DFT code, 3 runs (40 to 88 atoms): 47 to 572 s each on 16 vCPUs (AMD EPYC, Intel Xeon).", "r²SCAN+rVV10 single point of a slab in our DFT code, 3 runs (40 to 88 atoms): 15 to 92 s each on 16 vCPUs (AMD EPYC)."]}